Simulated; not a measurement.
{"property": "how strain changes a point defect's energies", "host": "wurtzite GaN", "formula": "GaN", "defect": "F on a site of N paired with Sc on a site of Ga", "symbol": "F_N–Sc_Ga", "method": "Plane-wave PAW DFT, in a supercell of 156 sites with one k-point away from Γ, Gaussian smearing of 0.01 eV and no symmetry, at 0 K and without vibrations, dispersion or spin–orbit coupling. Each charge starts from its own lowest site, structure and spin, which a search of many sites, rebonded shapes and random moves had found in r²SCAN and HSE06, without strain and with an older build. HSE06 relaxed the atoms to 0.005 eV/Å without strain, and to 0.01 at each strain of the series. DD-r²SCAN and r²SCAN each moved the atoms again, without strain. Each method has its own lattice and elastic constants, and its cutoff's middle is 510 eV in HSE06, 570 eV in DD-r²SCAN and 570 eV in r²SCAN. DD-r²SCAN is a dielectric-dependent global hybrid on r²SCAN, whose 18.4% of exact exchange is the inverse of r²SCAN's optical permittivity. G₀W₀ gives only the slope of the host's gap, on r²SCAN's orbitals and lattice and among 6×6×2 k-points, and warned that its gap or screening isn't converged. Each relaxed cell was searched for lower electronic states. A strained one starts from the unstrained structure and magnetic order, so another form may come lower under strain. Dipoles come from the stress less the perfect supercell's, averaged over the defect's own symmetry. Charged formation energies have Kumagai and Oba's correction, with r²SCAN's static permittivity and its slope in the strain. Their dipoles take the band edge's own slope, in place of the program's estimated offset.", "known_error": "Against measurements, and as a share of their mean size, HSE06 missed the volumes of 12 dopants in Si, Ge, GaAs and diamond by 20% on average, the pressure shifts of 16 levels in Si, Ge, GaAs and InP by 19%, and the traceless dipoles of 6 defects in Si and diamond by 26%, with every clear sign right. Most of those levels' shifts are largely the band's own. No other host was checked, and so no oxide or nitride.", "definitions": "Strain and stress are positive in tension. The conventional cell's a lies along x and its b in the plane of x and y, and tensors are listed as xx, yy, zz, yz, xz and xy. The elastic dipole is minus the formation energy's slope in the strain, with the atoms' chemical potentials fixed. The relaxation volume is that energy's slope in the pressure, where 1 Å³ is 6.24 meV/GPa. It's the crystal's change of volume at a fixed number of sites. An atom's listed neighbours are only its nearest, and may leave out bonds that are over about a tenth longer. A charged defect's values depend on where its electrons go, and have the Fermi level tied to the valence band's top unless they name the conduction band. Where a strain splits either edge, dipoles and slopes take its mean, while the series takes the highest valence state and the lowest conduction one. Under biaxial strain the crystal is a film on the named plane with a free face, and under uniaxial stress a bar along the named direction with free sides, both by linear elasticity. Planes or directions that are alike in HSE06 are listed apart where another method tells them apart. They may be alike only by chance. Otherwise that method's state has less symmetry, or a slight distortion was averaged away in HSE06, and then which of them is singled out is arbitrary. Slopes are for the printed orientation under each equivalent plane or direction. The series takes at each sign the one that lowers the energy most, as if the defect could turn. Each charge is oriented and turned by itself, so the difference of two charges' printed slopes needn't be a level's. The values hold only for the printed form and its copies under the host's symmetry. Any form on an unlike site or along an unlike bond (basal instead of along c, or the reverse) wasn't strained, though it can lie close in energy and have slopes of the other sign.", "notes": ["At a biaxial strain of +1% in HSE06, the charge 0 may have changed its form, as an atom moved 0.26 Å and its energy is 16 meV lower than the stresses account for.", "At a biaxial strain of +2% in HSE06, the charge 0 may have changed its form, as an atom moved 0.61 Å."], "host_crystal": {"space_group": "P6_3mc", "a_b_c_Å": {"HSE06": [3.185, 3.185, 5.178], "DD-r²SCAN": [3.171, 3.171, 5.157], "r²SCAN": [3.184, 3.184, 5.184]}, "volume_per_atom_Å3": {"HSE06": 11.37, "DD-r²SCAN": 11.23, "r²SCAN": 11.38}, "bulk_modulus_GPa": {"HSE06": 199, "DD-r²SCAN": 209, "r²SCAN": 196}, "elastic_constants_in_HSE06_GPa": {"C11": 368, "C12": 134, "C13": 96, "C33": 402, "C44": 101, "C66": 117}, "band_gap_eV": {"HSE06": 3.22, "DD-r²SCAN": 3.81, "r²SCAN": 2.37}, "gap_under_pressure_meV_per_GPa": {"HSE06": 38.6, "DD-r²SCAN": 37.6, "r²SCAN": 35.7, "G₀W₀": 46.2}, "dipole_to_add_per_unit_charge_for_the_conduction_band_in_HSE06_eV": [5.9, 5.9, 11.2, 0.0, 0.0, 0.0]}, "states": [{"charge": 2, "net_spin_μB": 0, "structure_in_HSE06": {"point_group_within_0.1_Å": "m", "in_words": "One F has 1 Sc at 2.08 Å and 3 Ga at 2.21 to 2.34 Å, and lies 0.15 Å from a site of N, which in the perfect crystal has 4 neighbours at a mean 1.95 Å. One Sc has 3 N at 2.02 to 2.04 Å and 1 F at 2.08 Å, and lies on a site of Ga, which in the perfect crystal has 4 neighbours at a mean 1.95 Å. The host's other largest moves are Ga by 0.40 Å, Ga by 0.33 Å and Ga by 0.32 Å.", "nearest_atoms_Å": ["Sc 0.86 0.50 0.30", "F -0.86 -0.50 -0.30", "N 2.53 -0.47 -0.30", "N 0.86 2.42 -0.30", "N 0.85 0.49 2.34", "Ga -0.75 -2.57 0.45", "Ga -2.60 0.64 0.45", "Ga -0.75 -0.43 -2.63"]}, "Bader_charges_and_volumes_in_HSE06": "F -0.85 e and 12.5 Å³; Sc +1.98 e and 9.5 Å³; the perfect host's Ga +1.69 e and 9.1 Å³; the perfect host's N -1.69 e and 13.7 Å³", "elastic_dipole_eV": {"HSE06": [17.0, 16.7, 7.6, 0.1, 0.1, 0.2], "DD-r²SCAN": [17.5, 17.1, 7.3, 0.1, 0.2, 0.4], "r²SCAN": [17.2, 16.9, 7.3, 0.1, 0.2, 0.3]}, "relaxation_volume_Å3": {"HSE06": 11.1, "DD-r²SCAN": 10.7, "r²SCAN": 11.3}, "relaxation_volume_with_the_Fermi_level_at_the_conduction_band_Å3": {"HSE06": 23.4, "DD-r²SCAN": 22.8, "r²SCAN": 22.7}, "slopes_of_the_formation_energy": {"meV_per_%_of_biaxial_strain": {"(0 0 1)": {"HSE06": -301, "DD-r²SCAN": -311, "r²SCAN": -307}}, "meV_per_%_of_strain_under_uniaxial_stress": {"[1 0 0], [1 1 0]": {"HSE06": -104, "DD-r²SCAN": -107, "r²SCAN": -106}, "[0 1 0]": {"HSE06": -99, "DD-r²SCAN": -99, "r²SCAN": -99}}}}, {"charge": 0, "net_spin_μB": 0, "structure_in_HSE06": {"point_group_within_0.1_Å": "1", "in_words": "One Sc has 3 N at 2.04 to 2.09 Å and 1 F at 2.05 Å, and lies on a site of Ga, which in the perfect crystal has 4 neighbours at a mean 1.95 Å. One F lies between the sites, with 1 Ga at 1.93 Å, 1 Sc at 2.05 Å and 1 Ga at 2.12 Å. A site of N, which in the perfect crystal has 4 neighbours at a mean 1.95 Å, is empty, with 1 Ga at 1.82 Å, 1 Sc at 1.86 Å, 1 Ga at 2.02 Å and 1 Ga at 2.36 Å from its middle. The host's other largest moves are Ga by 0.41 Å.", "nearest_atoms_Å": ["Sc -0.31 -1.03 0.63", "F 0.58 0.29 -0.65", "Ga -1.71 1.61 0.71", "Ga -0.24 0.72 -2.34", "Ga 1.34 1.72 0.72", "N -1.94 -2.06 -0.02", "N -0.27 -1.10 2.69", "N 1.38 -2.09 0.02"]}, "Bader_charges_and_volumes_in_HSE06": "Sc +1.94 e and 9.5 Å³; F -0.87 e and 10.0 Å³", "elastic_dipole_eV": {"HSE06": [9.9, 10.7, 15.6, 0.9, -0.9, 0.7], "DD-r²SCAN": [10.3, 10.9, 15.9, 0.8, -1.0, 0.7], "r²SCAN": [8.6, 10.5, 15.9, 0.9, -0.8, 0.8]}, "relaxation_volume_Å3": {"HSE06": 9.7, "DD-r²SCAN": 9.5, "r²SCAN": 9.6}, "slopes_of_the_formation_energy": {"meV_per_%_of_biaxial_strain": {"(0 0 1)": {"HSE06": -131, "DD-r²SCAN": -135, "r²SCAN": -117}}, "meV_per_%_of_strain_under_uniaxial_stress": {"[1 0 0]": {"HSE06": -40, "DD-r²SCAN": -41, "r²SCAN": -27}, "[1 1 0]": {"HSE06": -55, "DD-r²SCAN": -56, "r²SCAN": -54}, "[0 1 0]": {"HSE06": -39, "DD-r²SCAN": -39, "r²SCAN": -37}}}}], "levels": [{"transition": "(+2/0)", "above_the_valence_band_eV": {"HSE06": 2.59, "DD-r²SCAN": 2.81, "r²SCAN": 1.99}, "growth_of_its_distance_from_the_valence_band_meV_per_GPa": {"HSE06": -4, "DD-r²SCAN": -4, "r²SCAN": -5}, "growth_of_its_distance_from_the_conduction_band_meV_per_GPa": {"HSE06": 43, "DD-r²SCAN": 41, "r²SCAN": 41}}], "agreement_of_the_methods": "Each of the defect's volumes and slopes has 3 methods. Of the 12 that aren't close to zero, they agree on every sign, and their range is a median 4% of the largest size. They agree on the order of the charges' volumes.", "series_in_HSE06": {"hydrostatic_pressure": {"volume_change_%": [-1.5, 0.0, 1.5], "pressure_GPa": [3.09, 0.0, -2.88], "band_gap_eV": [3.341, 3.225, 3.11], "charge_+2": {"change_in_formation_energy_meV": [205, 0, -204], "the_same_at_the_conduction_band_meV": [437, 0, -434], "mean_distance_from_F_to_its_1_nearest_Sc_Å": [2.077, 2.08, 2.082], "mean_distance_from_Sc_to_its_3_nearest_N_Å": [2.016, 2.024, 2.033]}, "charge_0": {"change_in_formation_energy_meV": [180, 0, -183], "mean_distance_from_Sc_to_its_3_nearest_N_Å": [2.049, 2.059, 2.07], "mean_distance_from_F_to_its_2_nearest_Ga_Å": [2.019, 2.025, 2.027]}, "(+2/0)_above_the_valence_band_eV": [2.582, 2.595, 2.605]}, "biaxial_strain_on_(0 0 1)": {"strain_%": [-2.0, -1.0, 0.0, 1.0, 2.0], "stress_GPa": [-9.77, -4.71, 0.0, 4.37, 8.4], "volume_change_per_unit_strain": 1.52, "band_gap_eV": [3.321, 3.282, 3.225, 3.094, 2.944], "rise_of_the_valence_top_beyond_its_mean_slope_meV": [15, 4, 0, 62, 137], "charge_+2": {"change_in_formation_energy_meV": [599, 301, 0, -184, -355], "the_same_at_the_conduction_band_meV": [791, 415, 0, -446, -917], "mean_distance_from_F_to_its_1_nearest_Sc_Å": [2.064, 2.072, 2.08, 2.087, 2.095], "mean_distance_from_Sc_to_its_3_nearest_N_Å": [2.006, 2.015, 2.024, 2.034, 2.044]}, "charge_0": {"change_in_formation_energy_meV": [140, 94, 0, -200, -468], "mean_distance_from_Sc_to_its_3_nearest_N_Å": [2.04, 2.048, 2.059, 2.074, 2.075], "mean_distance_from_F_to_its_2_nearest_Ga_Å": [2.047, 2.042, 2.025, 2.008, 2.063]}, "(+2/0)_above_the_valence_band_eV": [2.365, 2.491, 2.595, 2.587, 2.538]}, "uniaxial_stress_along_[1 0 0]_unless_another_is_named": {"strain_%": [-1.0, 0.0, 1.0], "stress_GPa": [-3.15, 0.0, 3.02], "volume_change_per_unit_strain": 0.52, "band_gap_eV": [3.206, 3.225, 3.166], "rise_of_the_valence_top_beyond_its_mean_slope_meV": [39, 0, 36], "charge_+2": {"direction": ["[0 1 0]", null, "[1 0 0]"], "change_in_formation_energy_meV": [171, 0, -37], "the_same_at_the_conduction_band_meV": [133, 0, -155], "mean_distance_from_F_to_its_1_nearest_Sc_Å": [2.083, 2.08, 2.085], "mean_distance_from_Sc_to_its_3_nearest_N_Å": [2.02, 2.024, 2.027]}, "charge_0": {"direction": ["[1 0 0]", null, "[1 1 0]"], "change_in_formation_energy_meV": [6, 0, -58], "mean_distance_from_Sc_to_its_3_nearest_N_Å": [2.051, 2.059, 2.061], "mean_distance_from_F_to_its_2_nearest_Ga_Å": [2.053, 2.025, 2.033]}, "(+2/0)_above_the_valence_band_eV": [2.512, 2.595, 2.584]}}, "run_times": ["HSE06 relaxation and search for lower states of the perfect supercell, in the DFT code (156 atoms): 30 s on one H200.", "HSE06 relaxation and search for lower states, in the DFT code, 3 runs (156 atoms): 29 to 36 s each on one H100.", "HSE06 relaxations and searches for lower states under strain of the perfect supercell, in the DFT code, 4 runs (156 atoms): 46 to 88 s each on one H200.", "HSE06 relaxations and searches for lower states under strain, in the DFT code, 2 runs (156 atoms): 181 to 244 s each on one H100.", "HSE06 relaxations and searches for lower states under strain of the perfect supercell, in the DFT code (156 atoms): 52 s on one H100.", "DD-r²SCAN relaxation and search for lower states of the perfect supercell, in the DFT code (156 atoms): 40 s on one H200.", "DD-r²SCAN relaxation and search for lower states, in the DFT code, 2 runs (156 atoms): 43 to 49 s each on one H100.", "r²SCAN relaxation and search for lower states of the perfect supercell, in the DFT code (156 atoms): 181 s on 8 vCPUs (AMD EPYC).", "r²SCAN relaxation and search for lower states, in the DFT code, 2 runs (156 atoms): 209 to 334 s each on 8 vCPUs (AMD EPYC 9755)."]}